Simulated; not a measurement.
{"series": "Adsorption of CF3COOH on H-ended (100) faces", "what_changes": "the semiconductor", "about": "These values are gathered from the members' own records, and the series may have further members that aren't given here. A pair of members is compared in the methods that have both. The methods disagree on it if two put it in opposite orders, each by more than any stated margin, and it's otherwise too close to tell if one is within that margin. Signs are counted likewise. A percentage is null where the mean size is within the margin. Agreement between methods doesn't show that they're right.", "quantities": [{"quantity": "adsorption energy, in eV", "methods_and_checks": ["Plane-wave PAW DFT, with one adsorbate in a periodic slab's cell. A learned potential proposed the poses, r²SCAN+rVV10 relaxed the best, and the other functionals took its lowest structure, which they relaxed again on metals and left as it was elsewhere, so another form may be lower in them. Each value is for the lowest structure found in which the adsorbate stays whole, counted from the clean slab and the free adsorbate, and is negative for binding. A member that reacted in every start, or in effect in its lowest structure, is missing. Reactions weren't searched for and no barrier was calculated, so a member with no remark on a lower product may be only metastable too. Members can also differ in their cell, as each one's coverage shows, and unlike surfaces in their slab's thickness and in how fully they're ended."], "members": [{"member": "diamond(100)-(2×1), with one H on each dimer atom", "note": "1.0 per nm²; no bond to the surface; its class is unchecked against measurements", "r²SCAN+rVV10": -0.36, "rev-vdW-DF2": -0.26, "RPBE-D3": -0.26, "HSE06-D3": -0.27, "ωB97M-V": -0.38}, {"member": "Si(100)-(2×1), with one H on each dimer atom", "note": "0.8 per nm²; no bond to the surface; the search also met a lower product of a reaction, at -1.09 eV in r²SCAN+rVV10; its class is unchecked against measurements", "r²SCAN+rVV10": -0.34, "rev-vdW-DF2": -0.31, "RPBE-D3": -0.23, "HSE06-D3": -0.33, "ωB97M-V": -0.37}, {"member": "Si₀.₅Ge₀.₅(100)-(2×1), with one H on each dimer atom", "note": "0.8 per nm²; no bond to the surface; the search also met a lower product of a reaction, at -1.54 eV in r²SCAN+rVV10; its class is unchecked against measurements", "r²SCAN+rVV10": -0.38, "rev-vdW-DF2": -0.32, "RPBE-D3": -0.25, "HSE06-D3": -0.36, "ωB97M-V": -0.41}], "agreement": {"margin": 0.05, "all methods": {"on_each_member's_sign": {"agree": 3, "disagree": 0}, "on_each_pair's_order": {"agree": 0, "disagree": 0, "too_close_to_tell": 3}}, "rev-vdW-DF2 against r²SCAN+rVV10": {"on_each_member's_sign": {"agree": 3, "disagree": 0}, "on_each_pair's_order": {"agree": 0, "disagree": 0, "too_close_to_tell": 3}, "mean_difference": 0.0633, "mean_absolute_difference_as_percent_of_the_mean_size": 17.6, "mean_absolute_difference_in_changes_between_members_as_percent_of_their_mean_size": null}, "RPBE-D3 against r²SCAN+rVV10": {"on_each_member's_sign": {"agree": 3, "disagree": 0}, "on_each_pair's_order": {"agree": 0, "disagree": 0, "too_close_to_tell": 3}, "mean_difference": 0.113, "mean_absolute_difference_as_percent_of_the_mean_size": 31.5, "mean_absolute_difference_in_changes_between_members_as_percent_of_their_mean_size": null}, "HSE06-D3 against r²SCAN+rVV10": {"on_each_member's_sign": {"agree": 3, "disagree": 0}, "on_each_pair's_order": {"agree": 0, "disagree": 0, "too_close_to_tell": 3}, "mean_difference": 0.04, "mean_absolute_difference_as_percent_of_the_mean_size": 11.1, "mean_absolute_difference_in_changes_between_members_as_percent_of_their_mean_size": null}, "ωB97M-V against r²SCAN+rVV10": {"on_each_member's_sign": {"agree": 3, "disagree": 0}, "on_each_pair's_order": {"agree": 0, "disagree": 0, "too_close_to_tell": 3}, "mean_difference": -0.0267, "mean_absolute_difference_as_percent_of_the_mean_size": 7.4, "mean_absolute_difference_in_changes_between_members_as_percent_of_their_mean_size": null}}}]}